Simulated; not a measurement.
{"reaction": "SnCl2 + SiH2Cl2 → SnHCl + SiHCl3", "what": "Exchange of ligands in the gas: Cl on Sn changes places with H on the Si of SiH2Cl2.", "about": "One reaction of two uncharged molecules in the gas. The first is a precursor for atomic layer or chemical vapour deposition, a fragment of one or the product of its earlier exchanges, and the other a co-reactant, etchant, by-product or radical that it may meet. Such reactions run where doses overlap, and are only analogues of those on a surface. The reaction was listed by rule, so the same pair may react faster in another way, and its molecules may never have been made. Each is taken as a monomer, though some, such as BH3 and many of Al's, dimerise. Formulas show which atoms are joined, and no multiple bonds.", "method": {"program": "PySCF 2.15.1, in Gaussian basis sets with density fitting. Elements beyond Kr have scalar-relativistic core potentials, and lighter ones no relativity.", "search": "The learned potential OrbMol-v2 searched each molecule's shapes, conformers and spins. It sought the path from random guesses with the bonds half made, and by drawing the free molecules together, and followed each saddle down on both sides. Isomers of one complex are taken to interconvert freely.", "structures": "The lowest few forms of each molecule and the lowest path's saddles were relaxed in ωB97X-D3(BJ), in def2-TZVP with def2-SVP on C and H. So were that path's intermediates, and the reactants' complex and the deepest one where the potential binds them by over 34 kJ/mol, in one whole spin. That functional also gave the harmonic vibrations (by finite differences), the dipoles, the Mayer bond orders and the Hirshfeld charges, whose free atoms are spherical, spin-restricted Hartree–Fock ones.", "energies": "Single points on those structures in def2-TZVPD, with no counterpoise correction. ωB97M-V is the main method, and each molecule has the spin that is lowest in it. Open shells are unrestricted, and so is a singlet saddle, pair's complex or molecule with a partly filled d shell, where ωB97X-D3(BJ) finds that lower. Those states were tested for stability only in that functional, from which the others start. The d⁰ molecules of Cr, Ru and Os were tested too, unless a doubt says otherwise, but are taken as open shells only where all four functionals prefer that by 8 kJ/mol or more, since exact exchange favours it. Other singlet molecules are restricted and untested. r²SCAN has no exact exchange, and usually puts barriers too low. Spin–orbit coupling is left out, but for the levels of free O, OH and halogen atoms, which are from separate first-order PBE0 runs in our DFT code.", "CCSD(T)": "On restricted Hartree–Fock orbitals with a frozen core, in def2-TZVPP, plus MP2's change on going to def2-QZVPP. It isn't extrapolated to a complete basis. Transition metals' outer s and p shells, and the d shells of Ga to Br and In to I, are correlated in these valence bases with no counterpoise correction, which overbinds their saddles and complexes (by up to 26 kJ/mol, or 39%, in a few tests in MP2).", "thermal_terms": "Ideal gases at 1 bar, of rigid rotors with unscaled harmonic vibrations, each in one conformer. The entropy of modes under about 100 cm⁻¹ is damped by Grimme's formula. All the methods share these terms.", "rates": "Transition-state theory from the free reactants over each saddle, with Eckart's tunnelling. That is in series with their meeting, as hard spheres 5 Å across, and with the products' parting, by detailed balance with such a meeting (or for a single product, with its falling apart at kT/h). They're forward rates, in the limit of high pressure, with any complex in a steady state. An error of 10 kJ/mol changes one eightfold at 300 °C. The shared entropies' error can be tenfold too, and isn't in the spread."}, "known_errors": ["Against measurements on small molecules, ωB97M-V missed three of our five marks. Its reaction enthalpies are off by 7 kJ/mol on average (8%) in 27 cases with no transition metal, which passed, and by 20 (24%) in 14 with one, which missed. Its 16 rates of abstraction are off threefold on average, which passed. Its 12 other rates are off twentyfold, and their changes between like cases by 106%, which missed. The worst are its only two of transition metals: Ti(NMe2)4 with NH3 is ten million times too slow, for no known reason, and Fe(CO)4 with H2, which changes spin, 20,000 times too fast. Its 20 activation energies are off by 7 kJ/mol (42%), which missed. In that order CCSD(T), which lacks that Ti case, is off by 6%, 16%, elevenfold, eightfold and 21%. Four more cases have no calculated rate. Nearly all the rates are of silanes and germanes, and none is of Mo, W, Ru, Rh or Ir, nor of an exchange between centres, a silylation, an addition to an oxo or a transfer of O.", "In 47 random cases with a rate, most of them small, a separate search from other random starts gave one over ten times higher in 1 (2%), by 300,000 times, and over ten times lower in 2.", "DFT refines only the potential's lowest saddle for a stage, unless that fails. "], "molecules": {"SnCl2": {"spin": "singlet", "reacting_bonds": ["Sn–Cl 2.35 Å, order 1.01"], "charges_e": ["Sn +0.49"], "dipole_D": 3.31, "symmetry_number": 2}, "SiH2Cl2": {"spin": "singlet", "reacting_bonds": ["Si–H 1.47 Å, order 0.94"], "charges_e": ["Si +0.35"], "dipole_D": 1.23, "symmetry_number": 2}, "SnHCl": {"spin": "singlet", "reacting_bonds": ["Sn–H 1.77 Å, order 0.96"], "charges_e": ["Sn +0.39"], "dipole_D": 2.78, "symmetry_number": 1}, "SiHCl3": {"spin": "singlet", "reacting_bonds": ["Si–Cl 2.03 Å, order 1.22"], "charges_e": ["Si +0.35"], "dipole_D": 0.83, "symmetry_number": 3}}, "reaction_enthalpy_at_298_K_kJ_mol": {"ωB97M-V": 51.8, "PW6B95-D3(BJ)": 58.8, "PBE0-D3(BJ)": 55.7, "r²SCAN-D4": 58.1, "CCSD(T)": 56.3, "range": "7.0 kJ/mol, 12% of their mean size", "signs": "agree"}, "of_which_zero_point_kJ_mol": -5.4, "reaction_entropy_at_298_K_J_mol_K": -3.9, "ωB97M-V_reaction_free_energy_at_1_bar_kJ_mol": {"100 °C": 53.2, "200 °C": 53.4, "300 °C": 53.5, "400 °C": 53.6}, "paths": [{"whole_spin": "singlet", "tries": 192, "path": "The lowest found. A lower one may exist.", "stages": [{"saddle_between": "the reactants' complex and the products' complex, by descents in DFT", "imaginary_mode_cm-1": "62i", "enthalpy_over_the_free_reactants_at_298_K_kJ_mol": {"ωB97M-V": 63.1, "PW6B95-D3(BJ)": 54.3, "PBE0-D3(BJ)": 47.8, "r²SCAN-D4": 49.0, "CCSD(T)": 64.2, "range": "16.4 kJ/mol, 29% of their mean size", "signs": "agree"}, "of_which_zero_point_kJ_mol": 3.6, "entropy_at_298_K_J_mol_K": -167.7, "parting": ["Sn–Cl 2.57 Å, order 0.52", "Si–H 1.61 Å, order 0.56"], "forming": ["Sn–H 1.93 Å, order 0.37", "Si–Cl 2.30 Å, order 0.69"], "other_bonds_between_the_two": ["Sn–Si 3.17 Å, order 0.17"], "charge_on_the_first_reactants_atoms_e": 0.13, "structure_Å": "Sn 0.00 0.00 0.00; Cl 1.89 1.16 0.76; Cl 1.23 -2.26 -0.08; Cl 0.94 -1.69 3.82; Si 0.27 -2.43 2.01; H 0.92 -3.75 2.08; H -0.13 -0.91 1.70; Cl -1.72 -2.94 1.84"}], "lowest_complexes_found": [{"what": "the reactants' complex", "enthalpy_over_the_free_reactants_at_298_K_kJ_mol": {"ωB97M-V": -28.4, "PW6B95-D3(BJ)": -29.4, "PBE0-D3(BJ)": -28.9, "r²SCAN-D4": -25.9, "range": "3.5 kJ/mol, 12% of their mean size", "signs": "agree"}, "entropy_at_298_K_J_mol_K": -146.8, "parting": ["Sn–Cl 2.38 Å, order 0.90", "Si–H 1.47 Å, order 0.95"], "forming": ["Sn–H 3.69 Å, order 0.00", "Si–Cl 3.35 Å, order 0.06"], "other_bonds_between_the_two": ["Sn–Cl 3.03 Å, order 0.20"], "charge_on_the_first_reactants_atoms_e": -0.07}]}], "rates": {"°C": [100, 200, 300, 400], "log10_rate_constant_cm3_per_molecule_and_s": {"ωB97M-V": [-24.1, -22.2, -20.9, -20.0], "PW6B95-D3(BJ)": [-22.9, -21.2, -20.1, -19.3], "PBE0-D3(BJ)": [-22.0, -20.5, -19.5, -18.8], "r²SCAN-D4": [-22.1, -20.6, -19.6, -18.9], "CCSD(T)": [-24.3, -22.3, -21.0, -20.1], "range": [2.3, 1.8, 1.5, 1.3]}, "ωB97M-V_log10_chance_per_collision": [-14.6, -12.7, -11.4, -10.5], "ωB97M-V_limited_at_300_°C_by": "a saddle", "ωB97M-V_tunnelling_factor_at_the_highest_saddle": [1.0, 1.0, 1.0, 1.0]}, "run_times": ["search over shapes, conformers and spins, with the learned potential OrbMol-v2, 4 runs (3 to 5 atoms): 10 to 15 s each on 4 vCPUs (AMD EPYC, Intel Xeon).", "ωB97X-D3(BJ) relaxations and vibrations, and single points in four functionals, in PySCF, 3 runs (3 to 5 atoms): 30 to 66 s each on 4 vCPUs (AMD EPYC).", "ωB97X-D3(BJ) relaxations and vibrations, and single points in four functionals, in PySCF (5 atoms): 83 s on 8 vCPUs (Intel Xeon).", "search for a reaction's path, with the learned potential OrbMol-v2, 2 runs (8 atoms): 149 to 290 s each on 16 vCPUs (AMD EPYC).", "ωB97X-D3(BJ) saddle search and vibrations, and single points in four functionals, in PySCF (8 atoms): 719 s on 8 vCPUs (AMD EPYC).", "ωB97X-D3(BJ) relaxation of a complex, its vibrations, and single points in four functionals, in PySCF (8 atoms): 306 s on 8 vCPUs (AMD EPYC).", "CCSD(T) in a triple-zeta basis, and MP2 in that and a quadruple-zeta one, in PySCF (8 atoms): 510 s on 16 vCPUs (AMD EPYC).", "CCSD(T) in a triple-zeta basis, and MP2 in that and a quadruple-zeta one, in PySCF, 4 runs (3 to 5 atoms): 46 to 143 s each on 4 vCPUs (AMD EPYC)."]}